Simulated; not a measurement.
{"formula": "Ra3Ir2H12", "space_group": "P-3m1", "property": "Bader charges", "method": {"name": "r²SCAN, with Bader's analysis of the density", "program": "our DFT code", "known_error": "In our tests on over 100 crystals, our DFT code's and VASP's mean charges of an element differed by 0.01 e in the median, and by about 0.3 e at most, in perchlorates, where our DFT code's match a calculation with all the electrons."}, "notes": ["Sites are numbered by element in the order of the structure's list, and are given only where an element's atoms differ by 0.05 e or more.", "A Bader charge is not an oxidation state: in a salt it's usually smaller, and in an alloy it also counts how the atoms share the space.", "Our own script averages the atoms' charges, and gives any maximum of the density on a bond between two like atoms of a non-metal or metalloid to those atoms.", "The values leave out spin–orbit coupling.", "The remaining notes are on the crystal's structure and ground state.", "Nearly all the compounds of Ra from which the hull is built are copies of like elements' compounds, so a missing competing phase is likelier than usual.", "The gap in r²SCAN is typically 20 to 30% too narrow, by our tests.", "With spin–orbit coupling a gap in r²SCAN is usually too narrow, so it needn't be nearer the real one than the gap without."], "values": {"mean_charges_e": {"Ra": 1.55, "Ir": 0.04, "H": -0.39}, "charges_of_unlike_sites_e": {"Ra1": 1.62, "Ra2": 1.52, "H1": -0.42, "H2": -0.37}, "mean_basin_volumes_Å3": {"Ra": 31.2, "Ir": 20.5, "H": 9.5}}, "structure": {"cell": {"a": 5.636, "c": 9.065}, "sites": [["Ra", "1a", 0, 0, 0], ["Ra", "2d", "1/3", "2/3", 0.3584], ["Ir", "2d", "1/3", "2/3", 0.7621], ["H", "6i", 0.1903, 0.8097, 0.6574], ["H", "6i", 0.4692, 0.5308, 0.8721]], "relaxed_in": "r²SCAN", "starting_structure": "a guess, made by putting other elements into another crystal's structure, with its cell estimated from like compounds, by learned potentials and a fit to DFT's volumes"}, "ground_state": {"method": "r²SCAN", "program": "our DFT code", "energy_above_hull_meV_per_atom": 0, "magnetic_order": "none"}, "run_times": {"this_property": ["Our DFT code, r²SCAN single point with Bader charges (17 atoms, 196 k-points): 32 s on 4 vCPUs (Intel Xeon)."]}}